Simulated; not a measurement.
{"title": "Diffusion of Ni through hexagonal MoC, as an interstitial", "series": ["Guests in hexagonal MoC, between the sites", "Ni in conducting carbides, between the sites"], "method": "Plane-wave PAW DFT in our DFT code, in a neutral periodic cell of the ideal crystal, of fixed size, at 0 K, with no zero-point energy or spin–orbit coupling. The learned potential PET-OMat-S 1.0 proposed starting structures, and gives none of the values. r²SCAN relaxed them with quicker settings: a 2×2×2 k-mesh, a smearing of 0.2 eV, coarser grids, larger cores for a host's late metals, and plane waves that fade out around 390 eV. r²SCAN's energies are single points at those structures, on a 6×6×6 mesh (interpolated from a coarser one) with that cutoff at 510 eV and a search for lower electronic and magnetic states, and are extrapolated from a smearing of 0.1 eV to none. PBEsol, RPBE and optB86b-vdW gave single points on the coarse mesh, with spin only where r²SCAN has moments and with those structures stretched to each one's own lattice, and take r²SCAN's correction for the mesh. ", "search": "The potential found 5 forms and tried 55 paths between them. r²SCAN then made 11 relaxations, screened the saddles that could matter by single points, and made 7 climbing-image elastic bands, from bent starts. No saddle's vibrations were calculated. The search lets the guest push out a host atom that stays near, but adds no other defect to the ideal crystal. This is diffusion through the perfect lattice, while in a real film grain boundaries are often much faster.", "definitions": "The migration barrier is the highest saddle of the lowest path found on which the guest can travel without end, over the defect's lowest form. The highest saddle over the guest's own element is the solution energy plus the barrier. The guest comes from face-centred cubic Ni, whose atoms' moments, in μB, are 0.7 in r²SCAN, 0.6 in PBEsol, 0.7 in RPBE and 0.6 in optB86b-vdW. The host's formation energy takes its carbon from diamond. A relaxation volume is by how much the defect would swell the crystal at a fixed shape (which the bulk modulus also assumes), and directions are on the conventional cell's three axes.", "known_errors": "Interstitials' barriers in compounds haven't been checked against measurements. In tests, a final mesh 1.6 times as dense moved 9 barriers by 0.01 eV on average (0.4% of their size, and 0.03 eV at most), and 21 vacancies' formation energies by 0.03 eV on average (1.4% of their size, and 0.13 eV at most). Cells of twice the size moved 14 barriers by 0.09 eV on average (3.0% of their size, and 0.39 eV at most), and 12 vacancies' formation energies by 0.07 eV on average (2.3% of their size, and 0.29 eV at most). VASP in our DFT code's place moved 7 barriers by 0.01 eV on average (0.3% of their size, and 0.02 eV at most), and 4 vacancies' formation energies by 0.01 eV on average (0.3% of their size, and 0.02 eV at most). The search can miss a lower path or form. Of 53 routes that a test searched again, twice as hard and with other potentials, 4 ended with a saddle or a resting form over 0.1 eV lower, and 2 with one that much higher, by up to 23% of the barrier. ", "host": {"name": "hexagonal MoC", "structure": "WC type", "space_group": "P-6m2 (187)", "r²SCAN lattice constants, Å": [2.912, 2.912, 2.817], "r²SCAN bulk modulus, GPa": 365, "supercell": "128 sites, at least 11.27 Å from their images", "formation energy, eV per atom": {"r²SCAN": -0.21, "PBEsol": -0.22, "RPBE": -0.18, "optB86b-vdW": -0.22}, "r²SCAN mean Bader charges, e": {"Mo": 1.34, "C": -1.34}, "r²SCAN chemical potentials, in eV from the pure elements'": {"Mo-rich": {"Mo": 0.0, "C": -0.43}, "C-rich": {"Mo": -0.43, "C": 0.0}}}, "values": {"migration barrier, eV": {"r²SCAN": 2.75, "PBEsol": 2.49, "RPBE": 2.44, "optB86b-vdW": 2.53}, "solution energy, eV": {"r²SCAN": 5.0, "PBEsol": 4.95, "RPBE": 5.0, "optB86b-vdW": 4.96}, "highest saddle over the guest's own element, eV": {"r²SCAN": 7.75, "PBEsol": 7.44, "RPBE": 7.44, "optB86b-vdW": 7.49}, "directions": "That barrier is for travel within the (0 0 1) plane or any equivalent.", "migration barrier in all three dimensions (an upper bound), eV": {"r²SCAN": 4.45, "PBEsol": 4.69, "RPBE": 4.29, "optB86b-vdW": 4.49}, "agreement": "r²SCAN, PBEsol, RPBE and optB86b-vdW put the migration barrier from 2.44 to 2.75 eV, a spread of 11% of r²SCAN's value."}, "rates": {"about": "Each is log₁₀ of a rate in s⁻¹, as ν exp(−E/kT) with that functional's energy. ν is 8 THz, the frequency in a sine-shaped well of the limiting hop's r²SCAN height, length and mass. That leaves out the entropy and the number of equivalent hops, which can add two or more decades, and an error of 0.1 eV is 0.75 decades at 400 °C.", "one interstitial's passages over the highest saddle": {"100 °C": {"r²SCAN": -24.3, "PBEsol": -20.7, "RPBE": -20.1, "optB86b-vdW": -21.2}, "400 °C": {"r²SCAN": -7.7, "PBEsol": -5.7, "RPBE": -5.4, "optB86b-vdW": -6.0}, "800 °C": {"r²SCAN": -0.0, "PBEsol": 1.2, "RPBE": 1.4, "optB86b-vdW": 1.0}}}, "the lowest form, in r²SCAN": {"form": "The guest lies off the sites, 1.68 Å from the nearest.", "guest's nearest atoms' distances, Å": {"C": [1.83, 1.83, 1.83], "Mo": [2.32, 2.32, 2.33, 2.33, 2.33, 2.33]}, "guest's Bader charge, e": -0.18, "guest's Bader volume, Å³": 8.2, "guest's moment, μB": 0.0, "relaxation volume, Å³": 13.1, "atoms around the guest (x y z from it, Å)": "C 0.00 -1.83 0.00; C -1.58 0.92 0.00; C 1.58 0.92 0.00; Mo 0.00 1.80 -1.47; Mo 0.00 1.80 1.47; Mo 1.56 -0.90 -1.47; Mo -1.56 -0.90 -1.47; Mo -1.56 -0.90 1.47; Mo 1.56 -0.90 1.47; C 0.00 -1.70 -2.82; C -1.47 0.85 -2.82; C 1.47 0.85 -2.82; C -1.47 0.85 2.82; C 1.47 0.85 2.82; C 0.00 -1.70 2.82; C -2.94 -1.70 0.00; C 2.94 -1.70 0.00; C 0.00 3.40 0.00"}, "the highest saddle, in r²SCAN": {"on a hop in which": "an atom of C moves 1.71 Å and the guest moves 1.66 Å", "guest's nearest atoms' distances, Å": {"C": [2.02, 2.05, 2.16], "Mo": [2.26, 2.26, 2.29, 2.29]}, "guest's Bader charge, e": -0.16, "guest's Bader volume, Å³": 9.6, "guest's moment, μB": 0.31, "relaxation volume, Å³": 13.4, "atoms around the guest (x y z from it, Å)": "C -0.63 1.92 0.00; C 2.01 0.43 0.00; C 0.47 -2.10 0.00; Mo 0.68 1.38 1.65; Mo 0.68 1.38 -1.65; Mo -0.99 -1.40 1.51; Mo -0.99 -1.40 -1.51; Mo 1.98 -1.26 1.42; Mo 1.98 -1.26 -1.42; C 0.49 2.95 0.00; Mo -2.32 1.26 1.41; Mo -2.32 1.26 -1.41; C -0.91 0.41 2.84; C -0.91 0.41 -2.84; C -2.38 -2.14 0.00"}, "path": {"about": "Energies here are r²SCAN's with the quicker settings, over form A, which is the lowest with the final ones. These hops can be repeated without end, and each round advances the guest by 2.91 Å along [1 0 0] on average.", "forms": {"A": {"energy, eV": 0.0, "form": "The guest lies off the sites, 1.68 Å from the nearest."}, "B": {"energy, eV": 1.4, "form": "The guest is on a site of C, 0.07 Å from its centre. An atom of C (1.9 Å from the guest) lies off the sites, 1.58 Å from an atom of C."}}, "hops": [{"from": "A", "to": "B", "in which": "an atom of C moves 1.71 Å and the guest moves 1.66 Å", "top, eV": 2.64}, {"from": "B", "to": "A", "in which": "an atom of C moves 1.71 Å and the guest moves 1.66 Å", "top, eV": 2.64}]}, "run_times": ["r²SCAN relaxation of the perfect supercell, in our DFT code (128 atoms): 54 s on 16 vCPUs (AMD EPYC).", "r²SCAN single points at the full cutoff, on the fine mesh with a search for lower electronic states, and on the coarse mesh, in our DFT code, 4 runs (128 to 129 atoms): 404 to 1,338 s each on 16 vCPUs (AMD EPYC, Intel Xeon).", "single points in PBEsol, RPBE, optB86b-vdW, in our DFT code, 2 runs (128 to 129 atoms): 249 to 3,744 s each on 8 vCPUs (AMD EPYC, Intel Xeon).", "relaxations of a reference crystal or molecule in each functional, in our DFT code, 8 runs (1 to 8 atoms): 5 to 45 s each on 8 vCPUs (AMD EPYC).", "a search for forms and paths with the learned potential PET-OMat-S 1.0, which only proposes structures (129 atoms): 7,497 s on 8 vCPUs (AMD EPYC).", "a stretch of the search for the lowest path, which is many r²SCAN relaxations and elastic bands, in our DFT code, 5 runs (129 atoms): 1,881 to 4,066 s each on 16 vCPUs (AMD EPYC, Intel Xeon).", "single points in HSE06, in our DFT code (129 atoms): 111 s on one H100."]}